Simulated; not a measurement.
{"formula": "Y2Ru3Pt", "space_group": "R-3m", "property": "Bader charges", "method": {"name": "r²SCAN, with Bader's analysis of the density", "program": "our DFT code", "known_error": "In our tests on over 100 crystals, our DFT code's and VASP's mean charges of an element differed by 0.01 e in the median, and by about 0.3 e at most, in perchlorates, where our DFT code's match a calculation with all the electrons."}, "notes": ["A Bader charge is not an oxidation state: in a salt it's usually smaller, and in an alloy it also counts how the atoms share the space.", "Our own script averages the atoms' charges, and gives any maximum of the density on a bond between two like atoms of a non-metal or metalloid to those atoms.", "Electrons between the atoms, as in an electride, count as an atom's unless the density has a maximum there.", "The values leave out spin–orbit coupling."], "values": {"mean_charges_e": {"Y": 1.66, "Ru": -0.66, "Pt": -1.33}, "mean_basin_volumes_Å3": {"Y": 14.3, "Ru": 18.9, "Pt": 21.9}}, "structure": {"cell": {"a": 5.225, "c": 13.599}, "sites": [["Y", "6c", 0, 0, 0.3796], ["Ru", "9d", 0.5, 0, 0.5], ["Pt", "3a", 0, 0, 0]], "relaxed_in": "r²SCAN", "starting_structure": "a guess, made by putting other elements into another crystal's structure, and relaxing or resizing it with learned potentials"}, "ground_state": {"method": "r²SCAN", "program": "our DFT code", "energy_above_hull_meV_per_atom": 43, "magnetic_order": "none"}, "run_times": {"this_property": ["Our DFT code, r²SCAN single point with Bader charges (6 atoms, 1,024 k-points): 18 s on 4 vCPUs (AMD EPYC)."]}}